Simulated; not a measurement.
{"film": "amorphous In–Ga–Zn oxide (In:Ga:Zn = 2:3:1)", "defect": "an oxygen vacancy", "series": "Oxygen vacancies in amorphous In–Ga–Zn oxide (In:Ga:Zn = 2:3:1), from site to site", "method": "Plane-wave PAW DFT in our DFT code, at the one k-point (¼, ¼, ¼) and at the film's own fixed lattice. r²SCAN found the structures, with the middle of a smooth cutoff at 330 eV in the searches and then at 540 eV. HSE06, DD-PBE0 and HISS are single points at those structures, at 510 eV. DD-PBE0 has 1/ε∞ = 0.282 of exact exchange, by the film's calculated ε∞, and HISS is a double range-separated hybrid. An even number of electrons was relaxed without spin, and then tested for a lower magnetic state in r²SCAN, but in the hybrids only at saddles with a narrow gap. \"HSE06, relaxed\" is no single point, but has each structure converged again in HSE06. At each charge DFT relaxed starting structures about the site, and for a full shell that stayed there a learned potential proposed more. The lowest form at the site was taken, which needn't be the lowest in the cell. Where hops were searched, it then settled, step by step, into any lower minimum that it reaches with its electrons kept, either over less than 0.2 eV or, if that minimum is no hop away, by a way no higher than its lowest hop. Values are for the settled form unless they say otherwise. A vacancy lies at that O site of the perfect film which is left over when all O are matched to those by the least movement, so it can move while trapped electrons stay on some of the same metals. An ionised one often settles at another site, and its main level then includes that move. Annealing, which wasn't done, would let an ionised one find lower sites and the glass close up further about it, and so raise its levels. A hop moves an O or H by over 1.5 Å to another site, or changes what an H is bonded to. It keeps any trapped electrons at every minimum and saddle on its way, and in r²SCAN has a barrier back of at least 0.15 eV. Its barrier is r²SCAN's highest saddle over the start, with no zero-point energy or correction for images. Where it has several, those within 0.1 eV of that one were tested too, and some lower ones, as where its prefactor is large. Its rate adds the waiting time over any of them that lengthens the wait by a quarter or more in some method. An untested one may still be the slowest. A rate is along that one way, and counts no time in any minimum but the start. A hop's end may fall further. A single hop may be undone, so these aren't the activation energies of diffusion. Climbing-image nudged elastic bands (NEBs) ran towards the likeliest neighbouring minima. A saddle was sought at each hump, and any that converged was relaxed down both sides, until saddles, or NEBs with no hump, joined the two ends, or a few rounds had run. The lowest hops found are given, with each sort of end in turn. Rates are from harmonic transition-state theory with quantum modes and no thermal expansion, times Skodje and Truhlar's tunnelling factor for a parabolic barrier. A prefactor is one saddle's rate divided by exp(−barrier/kT), so it includes the zero-point energy, which the barrier leaves out. Every method's rate has r²SCAN's prefactor, in which any other mode within 15 cm⁻¹ of zero counts as 15. The modes are the whole cell's, at the lower cutoff. Structures and charges are r²SCAN's. In, Ga and Zn count as bonded to O within 2.65, 2.35 and 2.5 Å, and to H within 2.45, 2.2 and 2.25. A bond to O is broken or made if it passes that by 0.15 Å on both sides. Coordinates are in Å from the O, the vacant site, the H or the middle of two H.", "film's_making": "The film is modelled by 8 cubic, periodic and stoichiometric cells of 174 atoms, with no surface and no hydrogen of their own. A learned potential cooled each from a melt, at 10 K/ps from 1,900 to 700 K, at no pressure. r²SCAN relaxed the cells to zero pressure, though a cube keeps a shear stress of about 1 GPa, and aged them: it put a vacancy (neutral, and +2) or a proton at each O, or a hydride beside each metal atom, relaxed, undid that and relaxed again, and kept any form that was over 0.04 eV lower with no O–O or metal–metal bond. A wider search can still find lower ones. A sputtered or ALD film isn't made so, and its structure may differ.", "known_errors": "At 34 sites r²SCAN's search was repeated with twice the effort and another seed. Of their 50 lowest barriers, 37 stayed within 0.05 eV. The rest moved by a median of 24%, and three several-fold, mostly as the defect began in another form. At the full cutoff and with opposite finite differences, 12 hops' r²SCAN prefactors moved by 0.08 of a decade (root mean square; 20%), but the harmonic approximation itself wasn't tested. Converged again in cells eight times as large, in r²SCAN at the lower cutoff, 61 barriers moved by 0.10 eV (root mean square; 12% of their mean), and most where the defect rearranges the film widely. Nine more had saddles whose filled level lay over r²SCAN's conduction edge or within 0.3 eV of it, and at least four of those ionised. Even with their electrons kept at the defect, the nine fell by 25% on average (17% in HSE06 at those structures), and two by over 75%. At the same structures, 31 r²SCAN barriers differed in VASP by 0.05 eV (root mean square; 6%). Against the RPA at the same structures, 36 barriers of defects with H were on average 12% lower in r²SCAN, and 7 to 8% in HSE06 and DD-PBE0, while HISS's scattered by 12%. For 24 of bare vacancies, the root mean square difference was 5% in HSE06 and DD-PBE0, 10% in r²SCAN and 14% in HISS. ", "lab_check": "We found no measured barrier or rate that is known to be this defect's, so these values are unchecked. Models of films' anneals and transistors' drift that were built on like calculations have missed their tests against measurements.", "cell": {"atoms": "In24 Ga36 Zn12 O102", "side_Å": 12.95, "film's_density_g/cm³": 5.81}, "site": "cell 3, site 101 (Ga2Zn), an O that was chosen at random, apart from its cell's others", "charges": [{"charge": "+2", "start": {"vacant_O_site_in_the_perfect_film": {"its_metals_(and_how_many_O_each_has)": "Ga at 1.85 Å (4 O), Ga at 1.88 Å (4 O), Zn at 2.11 Å (5 O)", "Bader_charge_e": -1.3, "electron's_potential_energy_over_the_mean_at_O_eV": -0.13}}, "search": "12 relaxations at neighbouring places, 41 NEBs and 46 saddles, after pooling with another search in this cell", "hops": [{"hop": "the vacancy moves", "saddles_on_the_way": 5, "at_the_highest": "a rearrangement on the way", "film's_change": {"furthest_move": "O by 1.78 Å", "move_over_0.5_Å": "15 O, 5 Ga and 2 In", "bonds_broken": "5 In–O, 6 Ga–O and 4 Zn–O", "bonds_made": "5 In–O, 5 Ga–O and 2 Zn–O"}, "saddle": {"its_unstable_mode_moves_most": "Ga", "moving_O's_metals": "Ga at 1.85 Å (4 O), Zn at 2.02 Å (4 O), In at 2.21 Å (7 O)", "atoms_within_3.5_Å_of_the_moving_O_xyz": "O 0.00 0.00 0.00; Ga -0.23 -0.52 1.76; Zn -1.60 1.20 -0.27; In 0.61 -1.41 -1.60; Ga 1.93 1.75 -0.54; O 1.77 0.68 -1.97; O -2.09 -0.71 1.69; O 0.57 1.03 2.54; O 1.77 -2.17 0.61; O -0.73 2.13 -1.82; Zn -2.38 -1.76 -0.04; O -1.33 -2.28 -1.58; O -2.97 0.00 -1.11; O 2.86 1.15 0.89; Ga 0.35 1.26 -3.06; O -1.87 2.39 1.39; O -0.47 -0.38 -3.34; O 0.07 -2.11 2.74", "imaginary_wavenumber_cm⁻¹": 92}, "end": {"metals_about_the_emptied_site": "InGaZn2"}, "end_over_the_start_eV": {"r²SCAN": 0.49, "HSE06": 0.48, "DD-PBE0": 0.52, "HISS": 0.63, "HSE06, relaxed": 0.48}, "barrier_eV": {"r²SCAN": 0.92, "HSE06": 0.88, "DD-PBE0": 0.9, "HISS": 0.96, "HSE06, relaxed": 0.88}, "barrier's_range_across_methods": {"eV": 0.09, "percent_of_their_mean": 9}, "zero-point_change_eV": -0.01, "other_saddles_that_slow_it": [{"over_r²SCAN's_highest_eV": {"r²SCAN": -0.01, "HSE06": 0.06, "DD-PBE0": 0.06, "HISS": 0.07}, "imaginary_wavenumber_cm⁻¹": 175, "zero-point_change_eV": -0.02, "prefactor_THz": {"100 °C": 13.0, "250 °C": 13.0, "400 °C": 12.0}}, {"over_r²SCAN's_highest_eV": {"r²SCAN": -0.05, "HSE06": -0.06, "DD-PBE0": -0.08, "HISS": -0.13}, "imaginary_wavenumber_cm⁻¹": 150, "zero-point_change_eV": 0.02, "prefactor_THz": {"100 °C": 1.4, "250 °C": 1.5, "400 °C": 1.6}}, {"over_r²SCAN's_highest_eV": {"r²SCAN": -0.14, "HSE06": -0.11, "DD-PBE0": -0.11, "HISS": -0.06}, "imaginary_wavenumber_cm⁻¹": 151, "zero-point_change_eV": -0.01, "prefactor_THz": {"100 °C": 1.9, "250 °C": 1.8, "400 °C": 1.7}}], "rates": {"100 °C": {"prefactor_THz": 2.4, "log10_of_the_rate_per_second": {"r²SCAN": -0.3, "HSE06": 0.0, "DD-PBE0": -0.2, "HISS": -1.1, "HSE06, relaxed": 0.2}, "range_in_decades": 1.2}, "250 °C": {"prefactor_THz": 2.3, "log10_of_the_rate_per_second": {"r²SCAN": 3.2, "HSE06": 3.5, "DD-PBE0": 3.4, "HISS": 2.7, "HSE06, relaxed": 3.6}, "range_in_decades": 0.9}, "400 °C": {"prefactor_THz": 2.2, "log10_of_the_rate_per_second": {"r²SCAN": 5.2, "HSE06": 5.4, "DD-PBE0": 5.3, "HISS": 4.8, "HSE06, relaxed": 5.5}, "range_in_decades": 0.6}}, "notes": ["Its rates count the other saddles given too, while the barrier and the prefactor beside them are those of r²SCAN's highest alone. A height over it is from single points at both saddles, as the search left them, with spin tested only at a narrow gap. Relaxed HSE06 takes HSE06's."]}, {"hop": "the vacancy moves", "saddles_on_the_way": 4, "at_the_highest": "a rearrangement on the way", "film's_change": {"furthest_move": "O by 2.56 Å", "move_over_0.5_Å": "11 O and 1 In", "bonds_broken": "4 In–O, 3 Ga–O and 2 Zn–O", "bonds_made": "6 In–O, 4 Ga–O and 3 Zn–O"}, "saddle": {"its_unstable_mode_moves_most": "O", "moving_O's_metals": "Ga at 1.79 Å (4 O), Zn at 1.85 Å (4 O)", "atoms_within_3.5_Å_of_the_moving_O_xyz": "O 0.00 0.00 0.00; Ga 0.16 -0.71 1.64; Zn -1.53 0.92 -0.48; Zn -1.48 -2.06 -1.27; O -2.76 -0.91 -0.08; O 1.27 0.26 2.68; O 0.85 -2.47 1.59; O 2.31 0.27 -2.14; O -0.69 -1.22 -2.85; O -1.77 2.62 0.52; O -1.28 -1.05 2.77; In 0.46 3.29 0.63; O -2.60 0.85 -2.11; Ga -2.84 -1.01 1.77", "imaginary_wavenumber_cm⁻¹": 110}, "end": {"metals_about_the_emptied_site": "In2Zn"}, "end_over_the_start_eV": {"r²SCAN": 0.93, "HSE06": 1.11, "DD-PBE0": 1.19, "HISS": 1.52, "HSE06, relaxed": 1.11}, "barrier_eV": {"r²SCAN": 1.09, "HSE06": 1.27, "DD-PBE0": 1.36, "HISS": 1.68, "HSE06, relaxed": 1.28}, "barrier's_range_across_methods": {"eV": 0.59, "percent_of_their_mean": 44}, "zero-point_change_eV": -0.1, "rates": {"100 °C": {"prefactor_THz": 44.0, "log10_of_the_rate_per_second": {"r²SCAN": -1.0, "HSE06": -3.6, "DD-PBE0": -4.7, "HISS": -9.0, "HSE06, relaxed": -3.7}, "range_in_decades": 8.0}, "250 °C": {"prefactor_THz": 26.0, "log10_of_the_rate_per_second": {"r²SCAN": 2.9, "HSE06": 1.1, "DD-PBE0": 0.4, "HISS": -2.8, "HSE06, relaxed": 1.0}, "range_in_decades": 5.7}, "400 °C": {"prefactor_THz": 20.0, "log10_of_the_rate_per_second": {"r²SCAN": 5.2, "HSE06": 3.8, "DD-PBE0": 3.2, "HISS": 0.7, "HSE06, relaxed": 3.7}, "range_in_decades": 4.4}}}, {"hop": "the vacancy moves", "saddles_on_the_way": 5, "at_the_highest": "a rearrangement on the way", "film's_change": {"furthest_move": "O by 2.69 Å", "move_over_0.5_Å": "9 O, 2 In and 3 Ga", "bonds_broken": "5 In–O, 6 Ga–O and 1 Zn–O", "bonds_made": "4 In–O, 7 Ga–O and 4 Zn–O"}, "saddle": {"its_unstable_mode_moves_most": "Ga", "moving_O's_metals": "Ga at 1.85 Å (5 O), Zn at 1.95 Å (4 O), Zn at 2.35 Å (5 O)", "atoms_within_3.5_Å_of_the_moving_O_xyz": "O 0.00 0.00 0.00; Ga 1.83 0.00 0.28; Zn -0.49 -1.15 -1.49; Zn 0.10 1.80 -1.50; Ga -1.55 -0.16 2.04; O 1.92 1.85 -0.71; O 1.77 -1.77 1.29; O -1.20 0.58 -2.51; O -2.11 1.51 1.49; O 2.38 1.19 1.67; O -1.65 -2.61 -1.10; O -0.06 3.31 0.10; O -0.58 -1.15 3.17; Ga 1.56 2.84 1.15; O 3.22 -1.11 -0.63; Zn 1.97 -2.83 -0.56", "imaginary_wavenumber_cm⁻¹": 126}, "end": {"metals_about_the_emptied_site": "Ga2Zn"}, "end_over_the_start_eV": {"r²SCAN": 1.18, "HSE06": 1.11, "DD-PBE0": 1.15, "HISS": 1.31, "HSE06, relaxed": 1.11}, "barrier_eV": {"r²SCAN": 1.41, "HSE06": 1.5, "DD-PBE0": 1.6, "HISS": 1.98, "HSE06, relaxed": 1.51}, "barrier's_range_across_methods": {"eV": 0.57, "percent_of_their_mean": 36}, "zero-point_change_eV": -0.13, "rates": {"100 °C": {"prefactor_THz": 340.0, "log10_of_the_rate_per_second": {"r²SCAN": -4.5, "HSE06": -5.8, "DD-PBE0": -7.1, "HISS": -12.2, "HSE06, relaxed": -5.8}, "range_in_decades": 7.8}, "250 °C": {"prefactor_THz": 180.0, "log10_of_the_rate_per_second": {"r²SCAN": 0.7, "HSE06": -0.2, "DD-PBE0": -1.2, "HISS": -4.8, "HSE06, relaxed": -0.3}, "range_in_decades": 5.5}, "400 °C": {"prefactor_THz": 130.0, "log10_of_the_rate_per_second": {"r²SCAN": 3.6, "HSE06": 2.9, "DD-PBE0": 2.2, "HISS": -0.7, "HSE06, relaxed": 2.9}, "range_in_decades": 4.3}}}]}, {"charge": "0", "start": {"vacant_O_site_in_the_perfect_film": {"its_metals_(and_how_many_O_each_has)": "Ga at 1.85 Å (4 O), Ga at 1.88 Å (4 O), Zn at 2.11 Å (5 O)", "Bader_charge_e": -1.3, "electron's_potential_energy_over_the_mean_at_O_eV": -0.13}, "trapped_electrons": {"of_the_highest_filled_level": "Ga with 3 O has 21% (and gains 0.62 e), Ga with 3 O has 19% (and gains 0.57 e)", "closest_of_those_metals": "Ga–Ga at 2.47 Å, against 3.26 in the perfect film"}}, "search": "13 relaxations at neighbouring places, 18 NEBs and 25 saddles", "ionising": "It can give electrons to the conduction band. In r²SCAN the lowest such way found has its top 0.62 eV over the start. That is only an upper bound, and has no rate, since the band lies well over its true edge at this k-point.", "hops": "None with a converged saddle and its electrons trapped all the way was found within about 3.5 eV, which doesn't show that there is none."}], "note_on_the_runs": "A run of rough relaxations has up to four, with the time of all and the steps of the longest.", "run_times": ["rough r²SCAN relaxations of a search, in our DFT code, 7 runs (173 atoms): 64 to 802 s each on 4 vCPUs (AMD EPYC, Intel Xeon).", "rough r²SCAN bands, with their saddles and descents, in our DFT code, 59 runs (173 atoms): 126 to 2,649 s each on 8 vCPUs (AMD EPYC, AMD EPYC 9755, Intel Xeon).", "a rough r²SCAN saddle and its descents, in our DFT code, 4 runs (173 atoms): 320 to 767 s each on 4 vCPUs (Intel Xeon).", "r²SCAN saddle search and single point, in our DFT code, 4 runs (173 atoms): 430 to 873 s each on 8 vCPUs (AMD EPYC, AMD EPYC 9755, Intel Xeon).", "single points in HSE06, DD-PBE0, HISS, with the search for lower states, in our DFT code, 6 runs (173 atoms): 39 to 56 s each on one H100.", "HSE06 saddle search and single point, in our DFT code, 3 runs (173 atoms): 30 to 41 s each on one H100.", "r²SCAN relaxation and single point, in our DFT code, 3 runs (173 atoms): 166 to 203 s each on 8 vCPUs (AMD EPYC).", "HSE06 relaxation and single point, in our DFT code, 3 runs (173 atoms): 22 to 27 s each on one H100.", "the whole cell's rough r²SCAN force constants, by finite differences, in our DFT code, 7 runs (173 atoms): 176 to 225 s each on one H100.", "single points in r²SCAN, HSE06, DD-PBE0, HISS, with the search for lower states, in our DFT code, 4 runs (173 atoms): 41 to 59 s each on one H100."]}